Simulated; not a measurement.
{"material": "Immm Ti₃B₄(001) on R3m BaTiO₃(11-20)", "family": "metals on semiconductors and insulators", "design": {"substrate": "BaTiO3 R3m", "film": "Ti3B4", "fit": 1}, "method": "One abrupt interface between two stoichiometric slabs in vacuum, at 0 K, with the film strained to the substrate. Indices are on the axes of each space group's standard setting. Each crystal was relaxed beforehand in r²SCAN+rVV10 in VASP. The learned potential PET-MAD ranked its faces and endings, and with D3 chose the arrangement, and but for magnetic metals and some other magnets set the film's thinning and inner displacements and each slab's far face, which DFT holds as they are. r²SCAN+rVV10 in our DFT code (PAW, 480 eV, dipole correction) relaxed up to 6 Å on each side of the interface, and the same atoms of each slab alone, for up to three pairs of endings. The values are those of the pair with the highest work of separation less the cost of its two cuts, which is the potential's less what the bare slabs gain in DFT. Band edges are those of the unstrained bulk crystals in HSE06, plus any spin–orbit shift from r²SCAN in VASP, lined up by the atoms' potentials in each slab's middle, and followed to the interface along any field there.", "check_against_measurements": {"summary": "The barriers were compared with published measurements on 249 pairs, whatever face was measured and with a pair's two barriers related by its measured gap, and were 0.45 eV off for electrons and 0.53 for holes (root mean square), with the largest misses on wide gaps. Their differences between two substrates under one metal beat predicting none, though for electrons only narrowly without the gaps of over 5 eV, but those between two metals on one substrate didn't: they were 0.44 eV off against 0.38, though 70% of those measured at 0.2 eV or more had the right sign. The works were compared with those of 62 pairs, mostly from liquid drops on ceramics or glass and then raised by 28% (the median by which the solid metals' calculated surface energies exceed their liquids' measured surface tensions), and were 0.76 J/m² too high on average, most of all on nitrides, SiC and diamond, and their differences were worse than predicting none (1.04 against 0.54 J/m²). The dipole is unchecked. Where two metals' barriers were calculated to differ by 0.65 eV or more, the measured difference was typically a third of that, so a ranking of metals is the calculation's, and may not hold in real contacts. The 25 electron barriers that were calculated at 0.6 eV or less, with 1.5 eV or more for holes, were 0.5 eV too low on average. About a fifth of the library was added after this comparison: most of its magnets, ordered alloys and semimetals, every crystal of over 24 atoms, and those with Pr, Nd or a noble gas. Eleven electron barriers with those metals, seven of them Cr's, were then 0.77 eV off, or 0.43 without Cr on BN, which was 2.2 eV too low. Three more were stopped unfinished.", "properties": {"electron barrier": {"bar": "missed, with an error in a change of substrate of 0.63 eV, against a bar of 0.40 and 1.31 for predicting no change", "least_change_taken_as_resolved": "0.65 eV"}, "hole barrier": {"bar": "missed, with an error in a change of substrate of 0.80 eV, against a bar of 0.40 and 1.71 for predicting no change", "least_change_taken_as_resolved": "0.8 eV"}}, "failed": {"a barrier's change between two metals on one substrate": "an error of 0.44 eV, against a bar of 0.40 and 0.38 for predicting no change", "work of separation": "an error in a change of 1.04 J/m², against a bar of 0.45 and 0.54 for predicting no change"}}, "known_limit": "Against measurements of liquid metals on crystals with a gap, this method's works of separation did worse than predicting no change. They are those of ideal, clean faces, and can be many times the measured ones, above all on diamond, SiC and nitrides.", "warnings": ["Nothing tests how far the two crystals would react in time, or whether this interface could be grown. Other faces, endings or oxygen contents can give very different values."], "caution": "Some of these results are doubtful; see the notes after them.", "substrate": {"formula": "BaTiO3", "space_group": "R3m", "lattice_lengths_A": [5.654, 5.654, 6.944], "face": "(11-20)", "cells_in_the_ending": 1, "outer_planes_before_relaxing": "O, BaTiO at 1.4 Å, O₂ at 2.8 Å (the cut goes through a plane of O₂, and leaves it partly filled, with O)", "on_the_relaxed_bare_face": "each element's outermost atom lies at a depth of 0.0 Å for O, 1.0 Å for Ba and 1.2 Å for Ti", "hse06_gap_eV": 3.67, "r2scan_rvv10_gap_without_spin_orbit_coupling_eV": 2.6, "spin_orbit_coupling_included": true, "bare_ionisation_energy_eV": 7.01, "bare_electron_affinity_eV": 3.35}, "film": {"formula": "Ti3B4", "space_group": "Immm", "lattice_lengths_A": [3.033, 3.254, 13.715], "face": "(001)", "cells_in_the_ending": 1, "outer_planes_before_relaxing": "Ti, B at 0.7 Å, B at 1.7 Å, Ti at 2.5 Å", "on_the_relaxed_bare_face": "each element's outermost atom lies at a depth of 0.0 Å for Ti and 0.7 Å for B", "note": "The lattice lengths are the unstrained crystal's, and the bare levels the strained film's.", "bare_work_function_eV": 3.75}, "fit": "9 cells of Ti₃B₄(001) on 4 of BaTiO₃(11-20), with [3-10] along [1-100], in 90.7 Å² and 266 atoms; the film is strained by +1.5% and +0.6% in the plane and −0.2% along its normal", "values": {"electron_barrier_eV": 0.3, "hole_barrier_eV": 3.37, "work_of_separation_J_per_m2": 1.96, "shortest_distance_across_A": 1.83, "interface_dipole_eV": 0.11}, "standard_errors": {"electron_barrier_eV": 0.2, "hole_barrier_eV": 0.2, "interface_dipole_eV": 0.2}, "definitions": {"electron_barrier_eV": "The substrate's conduction edge less the Fermi level.", "hole_barrier_eV": "The Fermi level less the substrate's valence edge.", "work_of_separation_J_per_m2": "The energy to part the interface into two relaxed slabs, with the film still strained.", "shortest_distance_across_A": "The shortest distance between an atom of the substrate and one of the film.", "interface_dipole_eV": "How far joining raises the film's levels against the substrate's, from where a common vacuum level puts them.", "standard_errors": "Rough allowances for tied endings, a field in a slab, charge in r²SCAN's bands or a semimetal's gap on the k-mesh. They aren't statistical, and leave out the method's own error."}, "search": ["the learned potential PET-MAD, with D3's dispersion, relaxed 32 placings, and has a work of separation of 2.43 J/m² for this one", "BaTiO₃ ends, before relaxing and in one cell of its face, in O, BaTiO at 1.4 Å, O₂ at 2.8 Å (the cut goes through a plane of O₂, and leaves it partly filled, with O)", "Ti₃B₄ ends, before relaxing and in one cell of its face, in Ti, B at 0.7 Å, B at 1.7 Å, Ti at 2.5 Å"], "other_endings": [], "bonding": "shortest distance across 1.83 Å (Ti–O, the film's atom first); contacts within 1.17 times their covalent radii and 0.7 Å of both atoms' shortest: Ti–O 12.1 per nm² at 1.83–2.62 Å, B–Ti 1.1 per nm² at 2.80 Å", "structure": {"cell_A": [[-7.988, 5.664, 0.0], [-8.018, -5.664, 0.0], [0.0, 0.0, 46.08]], "symbols": "O Ba Ti O O O Ba Ti O O O Ba Ti O O O Ba Ti O O O Ba Ti O O O Ba Ti O O O Ba Ti O O O Ba Ti O O O Ba Ti O O O Ba Ti O O O Ba Ti O O O Ba Ti O O O Ba Ti O O O Ba Ti O O O Ba Ti O O O Ba Ti O O O Ba Ti O O O Ba Ti O O O Ba Ti O O O Ba Ti O O O Ba Ti O O O Ba Ti O O O Ba Ti O O O Ba Ti O O O Ba Ti O O O Ba Ti O O O Ba Ti O O O Ba Ti O O Ti B B Ti B B Ti Ti B B Ti B B Ti Ti B B Ti B B Ti Ti B B Ti B B Ti Ti B B Ti B B Ti Ti B B Ti B B Ti Ti B B Ti B B Ti Ti B B Ti B B Ti Ti B B Ti B B Ti Ti B B Ti B B Ti Ti B B Ti B B Ti Ti B B Ti B B Ti Ti B B Ti B B Ti Ti B B Ti B B Ti Ti B B Ti B B Ti Ti B B Ti B B Ti Ti B B Ti B B Ti Ti B B Ti B B Ti", "substrate_atoms": 140, "positions_from_the_learned_potential_A": [[-2.04, -1.43, 6.71], [-8.01, 5.64, 7.74], [-10.0, 3.03, 7.97], [-8.04, 2.67, 7.89], [-10.03, 4.16, 9.38], [-10.05, 1.24, 9.23], [-8.0, 2.82, 10.74], [-9.95, 0.08, 10.69], [-0.08, -0.05, 10.69], [-10.04, 1.34, 12.11], [-10.04, 4.17, 12.14], [-7.99, 5.66, 13.54], [-9.96, 2.89, 13.54], [-8.06, 2.77, 13.54], [-10.04, 4.17, 14.93], [-10.04, 1.34, 14.97], [-8.0, 2.83, 16.36], [-9.97, 0.05, 16.36], [-8.06, 5.6, 16.36], [-10.04, 1.34, 17.76], [-10.04, 4.17, 17.8], [-7.99, 5.66, 19.19], [-9.96, 2.89, 19.19], [-8.06, 2.77, 19.19], [-2.03, -1.41, 20.65], [-10.05, 1.43, 20.66], [-8.02, 2.75, 21.97], [-9.98, -0.09, 22.0], [-0.06, -0.03, 22.11], [-9.93, 1.37, 23.64], [-10.04, 4.08, 23.53], [-8.06, 5.55, 24.76], [-9.98, 2.78, 24.9], [-8.1, 2.54, 25.67], [-2.04, -1.15, 26.14], [-6.03, 4.23, 6.71], [-12.02, -0.02, 7.74], [-6.0, 3.03, 7.97], [-4.04, 2.67, 7.89], [-6.03, 4.16, 9.38], [-6.05, 1.24, 9.23], [-4.0, 2.82, 10.74], [-5.95, 0.08, 10.69], [-12.08, -0.05, 10.69], [-6.04, 1.34, 12.11], [-6.03, 4.17, 12.14], [-12.01, -0.0, 13.54], [-5.96, 2.89, 13.54], [-4.06, 2.77, 13.54], [-6.03, 4.17, 14.93], [-6.04, 1.34, 14.97], [-4.0, 2.83, 16.36], [-5.96, 0.05, 16.36], [-12.07, -0.06, 16.36], [-6.04, 1.34, 17.76], [-6.03, 4.17, 17.8], [-12.01, -0.0, 19.19], [-5.96, 2.89, 19.19], [-4.06, 2.77, 19.19], [-6.04, 4.25, 20.63], [-6.01, 1.45, 20.64], [-3.99, 2.78, 22.05], [-6.04, -0.08, 21.95], [-12.08, -0.02, 22.05], [-6.11, 1.41, 23.62], [-6.08, 4.18, 23.43], [-11.99, -0.23, 24.68], [-6.1, 2.79, 24.91], [-4.15, 2.67, 25.28], [-13.95, -1.33, 26.12], [-10.04, -1.43, 6.71], [-8.02, -0.02, 7.74], [-10.02, -2.63, 7.97], [-8.06, -3.0, 7.89], [-10.05, -1.51, 9.38], [-2.04, 1.24, 9.23], [-8.01, -2.84, 10.74], [-1.94, 0.08, 10.69], [-8.08, -0.05, 10.69], [-2.04, 1.34, 12.11], [-10.05, -1.49, 12.14], [-8.01, -0.0, 13.54], [-9.97, -2.78, 13.54], [-8.08, -2.89, 13.54], [-10.05, -1.49, 14.93], [-2.04, 1.34, 14.97], [-8.01, -2.84, 16.36], [-1.96, 0.05, 16.36], [-8.07, -0.06, 16.36], [-2.04, 1.34, 17.76], [-10.05, -1.49, 17.8], [-8.01, -0.0, 19.19], [-9.97, -2.78, 19.19], [-8.08, -2.89, 19.19], [-10.05, -1.44, 20.58], [-2.0, 1.38, 20.73], [-8.01, -2.91, 22.13], [-2.02, -0.04, 21.94], [-8.02, -0.01, 21.98], [-10.04, -4.22, 23.77], [-10.0, -1.42, 23.26], [-7.92, -0.3, 24.72], [-10.14, -3.08, 25.31], [-8.02, -3.15, 25.53], [-9.99, -1.25, 25.86], [-6.04, -1.43, 6.71], [-4.02, -0.02, 7.74], [-6.01, -2.63, 7.97], [-12.05, 2.67, 7.89], [-6.05, -1.51, 9.38], [-14.05, 1.24, 9.23], [-12.0, 2.82, 10.74], [-13.95, 0.08, 10.69], [-4.08, -0.05, 10.69], [-14.04, 1.34, 12.11], [-6.05, -1.49, 12.14], [-4.0, -0.0, 13.54], [-5.97, -2.78, 13.54], [-12.07, 2.77, 13.54], [-6.05, -1.49, 14.93], [-14.04, 1.34, 14.97], [-12.0, 2.83, 16.36], [-13.97, 0.05, 16.36], [-4.07, -0.06, 16.36], [-14.04, 1.34, 17.76], [-6.05, -1.49, 17.8], [-4.0, -0.0, 19.19], [-5.97, -2.78, 19.19], [-12.07, 2.77, 19.19], [-6.02, -1.42, 20.56], [-6.07, -4.28, 20.75], [-12.04, 2.75, 22.05], [-14.02, -0.1, 21.97], [-3.97, 0.01, 22.05], [-13.99, 1.42, 23.82], [-6.0, -1.36, 23.22], [-4.08, -0.08, 24.68], [-6.0, -3.32, 25.45], [-11.73, 2.28, 25.58], [-5.8, -1.52, 25.84], [-5.9, -3.62, 39.37], [-5.45, -1.42, 38.71], [-9.01, -2.05, 37.78], [-6.79, -2.37, 36.92], [-9.01, -2.05, 36.02], [-8.12, -3.31, 35.11], [-7.67, -1.11, 34.39], [-5.45, -1.42, 32.62], [-5.9, -3.62, 31.9], [-6.8, -2.36, 30.99], [-7.23, -4.56, 30.1], [-6.81, -2.36, 29.21], [-7.69, -1.07, 28.34], [-8.13, -3.35, 27.52], [-3.23, -1.73, 39.37], [-2.78, 0.47, 38.71], [-6.33, -0.16, 37.78], [-4.11, -0.48, 36.92], [-6.33, -0.16, 36.02], [-5.45, -1.42, 35.11], [-5.0, 0.78, 34.39], [-2.78, 0.47, 32.62], [-3.23, -1.73, 31.91], [-4.11, -0.46, 31.0], [-4.58, -2.68, 30.14], [-4.09, -0.45, 29.23], [-4.97, 0.78, 28.29], [-5.49, -1.38, 27.66], [-0.55, 0.15, 39.37], [-8.12, -3.31, 38.71], [-3.66, 1.73, 37.78], [-9.46, -4.25, 36.92], [-3.66, 1.73, 36.02], [-2.78, 0.47, 35.11], [-10.34, -3.0, 34.39], [-8.12, -3.31, 32.62], [-0.55, 0.16, 31.9], [-9.46, -4.26, 30.98], [-1.88, -0.8, 30.1], [-9.45, -4.27, 29.2], [-10.34, -3.03, 28.29], [-2.61, 0.29, 27.53], [-10.34, -2.99, 39.37], [-9.89, -0.79, 38.71], [-13.45, -1.42, 37.78], [-11.23, -1.74, 36.92], [-13.45, -1.42, 36.02], [-4.55, 2.98, 35.11], [-12.12, -0.48, 34.39], [-9.89, -0.79, 32.62], [-10.35, -3.0, 31.89], [-11.24, -1.75, 30.97], [-3.65, 1.72, 30.07], [-11.26, -1.77, 29.17], [-12.09, -0.45, 28.33], [-4.67, 2.99, 27.37], [-7.67, -1.1, 39.37], [-7.22, 1.1, 38.71], [-10.78, 0.47, 37.78], [-8.56, 0.15, 36.92], [-10.78, 0.47, 36.02], [-9.89, -0.79, 35.11], [-9.44, 1.41, 34.39], [-7.22, 1.1, 32.62], [-7.68, -1.11, 31.9], [-8.56, 0.15, 30.99], [-9.02, -2.06, 30.09], [-8.55, 0.18, 29.22], [-9.47, 1.41, 28.35], [-9.91, -0.8, 27.63], [-5.0, 0.78, 39.37], [-4.55, 2.99, 38.71], [-8.11, 2.36, 37.78], [-5.88, 2.04, 36.92], [-8.11, 2.36, 36.02], [-7.22, 1.1, 35.11], [-6.77, 3.3, 34.39], [-4.55, 2.98, 32.62], [-4.99, 0.79, 31.91], [-5.86, 2.04, 30.99], [-6.34, -0.14, 30.11], [-5.86, 2.04, 29.22], [-6.78, 3.28, 28.47], [-7.25, 1.27, 27.56], [-12.12, -0.48, 39.37], [-11.66, 1.73, 38.71], [-7.24, -4.57, 37.78], [-13.0, 0.78, 36.92], [-7.24, -4.57, 36.02], [-14.34, -0.16, 35.11], [-5.9, -3.63, 34.39], [-11.66, 1.73, 32.62], [-12.12, -0.48, 31.89], [-13.0, 0.79, 30.98], [-13.44, -1.42, 30.09], [-12.98, 0.81, 29.21], [-5.89, -3.59, 28.29], [-14.26, -0.19, 27.59], [-9.44, 1.41, 39.37], [-8.99, 3.62, 38.71], [-4.56, -2.68, 37.78], [-10.33, 2.67, 36.92], [-4.56, -2.68, 36.02], [-11.66, 1.73, 35.11], [-3.23, -1.74, 34.39], [-8.99, 3.61, 32.62], [-9.45, 1.41, 31.92], [-10.33, 2.66, 31.01], [-10.79, 0.47, 30.11], [-10.34, 2.66, 29.24], [-3.28, -1.78, 28.46], [-11.67, 1.81, 27.52], [-6.77, 3.3, 39.37], [-14.34, -0.16, 38.71], [-1.89, -0.79, 37.78], [-7.66, 4.56, 36.92], [-1.89, -0.79, 36.02], [-8.99, 3.61, 35.11], [-0.55, 0.15, 34.39], [-14.34, -0.16, 32.62], [-6.76, 3.3, 31.9], [-7.65, 4.56, 31.0], [-8.11, 2.35, 30.13], [-7.64, 4.56, 29.23], [-0.49, 0.14, 28.34], [-8.98, 3.57, 27.56]], "relaxed_positions_A": [[-2.04, -1.43, 6.71], [-8.01, 5.64, 7.74], [-10.0, 3.03, 7.97], [-8.04, 2.67, 7.89], [-10.03, 4.16, 9.38], [-10.05, 1.24, 9.23], [-8.0, 2.82, 10.74], [-9.95, 0.08, 10.69], [-0.08, -0.05, 10.69], [-10.04, 1.34, 12.11], [-10.04, 4.17, 12.14], [-7.99, 5.66, 13.54], [-9.96, 2.89, 13.54], [-8.06, 2.77, 13.54], [-10.04, 4.17, 14.93], [-10.04, 1.34, 14.97], [-8.0, 2.83, 16.36], [-9.97, 0.05, 16.36], [-8.06, 5.6, 16.36], [-10.04, 1.34, 17.76], [-10.04, 4.17, 17.8], [-7.99, 5.66, 19.19], [-9.96, 2.89, 19.19], [-8.06, 2.77, 19.19], [-2.02, -1.41, 20.63], [-10.06, 1.43, 20.63], [-8.02, 2.75, 21.94], [-9.98, -0.08, 22.0], [-0.05, -0.05, 22.1], [-9.93, 1.34, 23.6], [-10.03, 4.02, 23.51], [-8.07, 5.54, 24.76], [-9.93, 2.74, 24.87], [-8.02, 2.45, 25.51], [-1.96, -1.27, 26.12], [-6.03, 4.23, 6.71], [-12.02, -0.02, 7.74], [-6.0, 3.03, 7.97], [-4.04, 2.67, 7.89], [-6.03, 4.16, 9.38], [-6.05, 1.24, 9.23], [-4.0, 2.82, 10.74], [-5.95, 0.08, 10.69], [-12.08, -0.05, 10.69], [-6.04, 1.34, 12.11], [-6.03, 4.17, 12.14], [-12.01, -0.0, 13.54], [-5.96, 2.89, 13.54], [-4.06, 2.77, 13.54], [-6.03, 4.17, 14.93], [-6.04, 1.34, 14.97], [-4.0, 2.83, 16.36], [-5.96, 0.05, 16.36], [-12.07, -0.06, 16.36], [-6.04, 1.34, 17.76], [-6.03, 4.17, 17.8], [-12.01, -0.0, 19.19], [-5.96, 2.89, 19.19], [-4.06, 2.77, 19.19], [-6.03, 4.26, 20.63], [-6.01, 1.45, 20.62], [-3.98, 2.78, 22.03], [-6.03, -0.08, 21.96], [-12.09, -0.04, 22.04], [-6.06, 1.38, 23.61], [-6.08, 4.11, 23.46], [-11.99, -0.23, 24.69], [-6.08, 2.8, 24.84], [-4.12, 2.62, 25.32], [-13.95, -1.37, 26.11], [-10.04, -1.43, 6.71], [-8.02, -0.02, 7.74], [-10.02, -2.63, 7.97], [-8.06, -3.0, 7.89], [-10.05, -1.51, 9.38], [-2.04, 1.24, 9.23], [-8.01, -2.84, 10.74], [-1.94, 0.08, 10.69], [-8.08, -0.05, 10.69], [-2.04, 1.34, 12.11], [-10.05, -1.49, 12.14], [-8.01, -0.0, 13.54], [-9.97, -2.78, 13.54], [-8.08, -2.89, 13.54], [-10.05, -1.49, 14.93], [-2.04, 1.34, 14.97], [-8.01, -2.84, 16.36], [-1.96, 0.05, 16.36], [-8.07, -0.06, 16.36], [-2.04, 1.34, 17.76], [-10.05, -1.49, 17.8], [-8.01, -0.0, 19.19], [-9.97, -2.78, 19.19], [-8.08, -2.89, 19.19], [-10.04, -1.44, 20.56], [-2.0, 1.38, 20.71], [-8.01, -2.89, 22.12], [-2.02, -0.01, 21.94], [-8.02, -0.01, 21.96], [-10.05, -4.27, 23.72], [-9.99, -1.43, 23.24], [-7.91, -0.33, 24.71], [-10.16, -3.11, 25.29], [-8.04, -3.18, 25.54], [-9.99, -1.27, 25.87], [-6.04, -1.43, 6.71], [-4.02, -0.02, 7.74], [-6.01, -2.63, 7.97], [-12.05, 2.67, 7.89], [-6.05, -1.51, 9.38], [-14.05, 1.24, 9.23], [-12.0, 2.82, 10.74], [-13.95, 0.08, 10.69], [-4.08, -0.05, 10.69], [-14.04, 1.34, 12.11], [-6.05, -1.49, 12.14], [-4.0, -0.0, 13.54], [-5.97, -2.78, 13.54], [-12.07, 2.77, 13.54], [-6.05, -1.49, 14.93], [-14.04, 1.34, 14.97], [-12.0, 2.83, 16.36], [-13.97, 0.05, 16.36], [-4.07, -0.06, 16.36], [-14.04, 1.34, 17.76], [-6.05, -1.49, 17.8], [-4.0, -0.0, 19.19], [-5.97, -2.78, 19.19], [-12.07, 2.77, 19.19], [-6.01, -1.43, 20.54], [-6.08, -4.28, 20.74], [-12.04, 2.76, 22.04], [-14.02, -0.05, 21.97], [-3.96, -0.01, 22.03], [-14.0, 1.37, 23.8], [-6.0, -1.38, 23.2], [-4.05, -0.14, 24.68], [-6.06, -3.36, 25.49], [-11.64, 2.23, 25.62], [-5.76, -1.56, 25.84], [-5.92, -3.62, 39.41], [-5.47, -1.41, 38.76], [-9.03, -2.04, 37.83], [-6.81, -2.36, 36.96], [-9.03, -2.04, 36.06], [-8.14, -3.3, 35.15], [-7.7, -1.1, 34.44], [-5.47, -1.41, 32.66], [-5.92, -3.62, 31.94], [-6.81, -2.36, 31.01], [-7.25, -4.57, 30.12], [-6.83, -2.36, 29.23], [-7.71, -1.06, 28.37], [-8.16, -3.33, 27.55], [-3.25, -1.73, 39.41], [-2.8, 0.48, 38.76], [-6.36, -0.15, 37.83], [-4.14, -0.47, 36.96], [-6.36, -0.16, 36.06], [-5.47, -1.41, 35.15], [-5.02, 0.79, 34.44], [-2.8, 0.47, 32.66], [-3.26, -1.73, 31.95], [-4.13, -0.46, 31.03], [-4.59, -2.66, 30.15], [-4.12, -0.45, 29.27], [-5.01, 0.79, 28.33], [-5.51, -1.39, 27.66], [-0.58, 0.16, 39.41], [-8.14, -3.3, 38.76], [-3.69, 1.73, 37.83], [-9.48, -4.25, 36.96], [-3.69, 1.73, 36.06], [-2.8, 0.47, 35.15], [-10.37, -2.99, 34.44], [-8.15, -3.3, 32.66], [-0.58, 0.16, 31.94], [-9.48, -4.25, 31.01], [-1.91, -0.79, 30.15], [-9.48, -4.27, 29.23], [-10.36, -3.03, 28.33], [-2.63, 0.29, 27.56], [-10.37, -2.99, 39.41], [-9.92, -0.78, 38.76], [-13.48, -1.41, 37.83], [-11.25, -1.73, 36.96], [-13.48, -1.41, 36.06], [-4.57, 2.99, 35.15], [-12.14, -0.47, 34.44], [-9.92, -0.79, 32.66], [-10.37, -2.99, 31.93], [-11.26, -1.74, 31.0], [-3.68, 1.73, 30.1], [-11.28, -1.77, 29.21], [-12.11, -0.45, 28.37], [-4.7, 3.01, 27.44], [-7.69, -1.1, 39.41], [-7.24, 1.1, 38.76], [-10.8, 0.48, 37.83], [-8.58, 0.16, 36.96], [-10.8, 0.47, 36.06], [-9.92, -0.79, 35.15], [-9.47, 1.42, 34.44], [-7.24, 1.1, 32.66], [-7.7, -1.1, 31.93], [-8.58, 0.16, 31.02], [-9.03, -2.05, 30.13], [-8.58, 0.18, 29.26], [-9.5, 1.42, 28.38], [-9.92, -0.83, 27.64], [-5.02, 0.79, 39.41], [-4.57, 2.99, 38.76], [-8.13, 2.36, 37.83], [-5.91, 2.05, 36.96], [-8.13, 2.36, 36.06], [-7.24, 1.1, 35.15], [-6.79, 3.31, 34.44], [-4.57, 2.99, 32.66], [-5.02, 0.79, 31.95], [-5.89, 2.04, 31.02], [-6.37, -0.14, 30.14], [-5.89, 2.04, 29.26], [-6.81, 3.28, 28.48], [-7.29, 1.25, 27.63], [-12.14, -0.47, 39.41], [-11.69, 1.73, 38.76], [-7.26, -4.56, 37.83], [-13.03, 0.79, 36.96], [-7.26, -4.56, 36.06], [-14.36, -0.16, 35.15], [-5.92, -3.62, 34.44], [-11.69, 1.73, 32.66], [-12.14, -0.48, 31.92], [-13.03, 0.79, 31.01], [-13.47, -1.41, 30.13], [-13.01, 0.81, 29.23], [-5.92, -3.59, 28.27], [-14.28, -0.23, 27.61], [-9.47, 1.42, 39.41], [-9.02, 3.62, 38.76], [-4.59, -2.67, 37.83], [-10.35, 2.68, 36.96], [-4.59, -2.67, 36.06], [-11.69, 1.73, 35.15], [-3.25, -1.73, 34.44], [-9.02, 3.62, 32.66], [-9.47, 1.41, 31.95], [-10.36, 2.67, 31.04], [-10.81, 0.47, 30.13], [-10.37, 2.67, 29.28], [-3.3, -1.75, 28.47], [-11.69, 1.81, 27.55], [-6.79, 3.31, 39.41], [-14.36, -0.15, 38.76], [-1.91, -0.78, 37.83], [-7.68, 4.57, 36.96], [-1.91, -0.78, 36.06], [-9.02, 3.62, 35.15], [-0.58, 0.16, 34.44], [-14.36, -0.16, 32.66], [-6.79, 3.31, 31.95], [-7.67, 4.57, 31.04], [-8.13, 2.37, 30.16], [-7.66, 4.56, 29.28], [-0.52, 0.15, 28.38], [-9.01, 3.61, 27.64]], "largest_force_eV_per_A": 0.047}, "notes_on_the_results": {"warnings": ["BaTiO₃'s bare levels, and so the dipole, are those of its partly filled plane, and may be far from a real surface's. So may the line-up, where the crystals hardly bond.", "The Fermi level has reached r²SCAN's own conduction band, whose carriers hold it back, so the barriers are less sure. The edges are read just behind the relaxed atoms."]}, "run_times": ["structure search with the learned potential PET-MAD and D3 (266 atoms): 653 s on 16 vCPUs (Intel Xeon).", "r²SCAN+rVV10 potentials and edges of a bulk crystal in our DFT code (5 atoms): 8 s on 16 vCPUs (Intel Xeon).", "HSE06 band edges of a bulk crystal in our DFT code (5 atoms): 6 s on 16 vCPUs (AMD EPYC).", "r²SCAN+rVV10 relaxation of a slab in our DFT code, 3 runs (126 to 266 atoms): 58 to 563 s each on 16 vCPUs (Intel Xeon).", "r²SCAN+rVV10 single point of a slab in our DFT code (266 atoms): 612 s on 60 vCPUs (Intel Xeon).", "r²SCAN+rVV10 single point of a slab in our DFT code, 2 runs (126 to 140 atoms): 60 to 208 s each on 16 vCPUs (Intel Xeon)."]}